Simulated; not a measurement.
{"material": "Fd-3m C(100) on Amm2 BaTiO₃(100)", "family": "junctions of semiconductors and insulators", "design": {"substrate": "BaTiO3 Amm2", "film": "C", "fit": 1}, "method": "One abrupt interface between two stoichiometric slabs in vacuum, at 0 K, with the film strained to the substrate. Indices are on the axes of each space group's standard setting. Each crystal was relaxed beforehand in r²SCAN+rVV10 in VASP. The learned potential PET-MAD ranked its faces and endings, and with D3 chose the arrangement, and but for magnetic metals and some other magnets set the film's thinning and inner displacements and each slab's far face, which DFT holds as they are. r²SCAN+rVV10 in our DFT code (PAW, 480 eV, dipole correction) relaxed up to 6 Å on each side of the interface, and the same atoms of each slab alone, for up to three pairs of endings. The values are those of the pair with the highest work of separation less the cost of its two cuts, which is the potential's less what the bare slabs gain in DFT. A bare slab of diamond, Si, Ge or SiC is then run again, as a single point, from parallel and opposed spins on its atoms that lack a fourth neighbour. If that lowers it by over 0.02 J/m², the joined cell is run from the same start. The bare slab is also started with 2 µB on any atom that has only two neighbours, and relaxed from that. A cell that spin lowers by over 0.005 J/m², and leaves with a force of over 0.3 eV/Å, is relaxed again with it, and each cell's lowest state counts. That is done for the first pair of endings, and for any other that trails it by less than the first's bare slabs gain plus 0.15 J/m², and their ranking then counts each joined cell's gain too. Band edges are those of the unstrained bulk crystals in HSE06, plus any spin–orbit shift, lined up by the atoms' potentials in each slab's middle, and followed to the interface along any field there. The spin–orbit shifts of BaTiO₃ are from r²SCAN in VASP.", "check_against_measurements": {"summary": "The valence offsets were compared with published measurements on 103 pairs, whatever face was measured, and the conduction offsets on 40, many of them derived from measured gaps. They were 0.91 and 0.93 eV off (root mean square). Half of the valence offsets were within 0.38 eV, but 19 missed by over 1 eV, and the worst by 3.9 eV. Sorted afterwards, those with a face that is said to be made neutral by a partly filled plane, or with a warning of a field, did no better than predicting no change, and those with a gap of over 6 eV were about 1.2 eV off. The work and the dipole are unchecked. About a fifth of the library was added after this comparison: most of its magnets, ordered alloys and semimetals, every crystal of over 24 atoms, and those with Pr, Nd or a noble gas.", "properties": {"valence offset": {"bar": "missed, with a mean error in a change of 0.92 eV, against a bar of 0.35 and 1.76 for predicting no change", "least_change_taken_as_resolved": "0.95 eV"}, "conduction offset": {"bar": "missed, with a mean error in a change of 0.70 eV, against a bar of 0.35 and 1.42 for predicting no change", "least_change_taken_as_resolved": "0.95 eV"}}}, "known_limit": "Our DFT code often warns that a k-mesh, which is shifted off Γ, lacks the crystal's symmetry. For 107 bulk crystals with that warning, the HSE06 gaps were within 0.1 eV of VASP's. Its effect on the slabs is untested.", "warnings": ["Nothing tests how far the two crystals would react in time, or whether this interface could be grown. Other faces, endings or oxygen contents can give very different values."], "caution": "Some of these results are doubtful; see the notes after them.", "substrate": {"formula": "BaTiO3", "space_group": "Amm2", "lattice_lengths_A": [3.972, 5.668, 5.683], "face": "(100)", "cells_in_the_ending": 1, "outer_planes_before_relaxing": "TiO₂, BaO at 2.0 Å", "on_the_relaxed_bare_face": "each element's outermost atom lies at a depth of 0.0 Å for O, 0.1 Å for Ti and 1.9 Å for Ba", "hse06_gap_eV": 3.52, "r2scan_rvv10_gap_without_spin_orbit_coupling_eV": 2.44, "spin_orbit_coupling_included": true, "bare_ionisation_energy_eV": 7.51, "bare_electron_affinity_eV": 4.0}, "film": {"formula": "C", "space_group": "Fd-3m", "lattice_lengths_A": [3.559, 3.559, 3.559], "face": "(100)", "cells_in_the_ending": 1, "outer_planes_before_relaxing": "C, C at 0.9 Å, C at 1.8 Å, C at 2.7 Å", "note": "The lattice lengths are the unstrained crystal's, and the bare levels the strained film's.", "hse06_gap_eV": 5.3, "r2scan_rvv10_gap_without_spin_orbit_coupling_eV": 4.34, "spin_orbit_coupling_included": false, "bare_ionisation_energy_eV": 6.56, "bare_electron_affinity_eV": 1.25}, "fit": "5 cells of C(100) on 2 of BaTiO₃(100), with [031] along [010], in 32.2 Å² and 140 atoms; the film is strained by +1.0% and +0.7% in the plane and −0.1% along its normal", "values": {"valence_offset_eV": 2.48, "conduction_offset_eV": 4.27, "work_of_separation_J_per_m2": null, "shortest_distance_across_A": 1.43, "interface_dipole_eV": 1.52, "alignment": "staggered (type II), with the lower conduction edge in BaTiO₃ and the higher valence edge in C"}, "standard_errors": {}, "definitions": {"valence_offset_eV": "The film's valence edge less the substrate's.", "conduction_offset_eV": "The film's conduction edge less the substrate's.", "work_of_separation_J_per_m2": "The energy to part the interface into two relaxed slabs, with the film still strained.", "shortest_distance_across_A": "The shortest distance between an atom of the substrate and one of the film.", "interface_dipole_eV": "How far joining raises the film's levels against the substrate's, from where a common vacuum level puts them."}, "search": ["BaTiO₃ ends, before relaxing and in one cell of its face, in TiO₂, BaO at 2.0 Å", "C ends, before relaxing and in one cell of its face, in C, C at 0.9 Å, C at 1.8 Å, C at 2.7 Å", "the far face of C, away from the interface, is capped with hydrogen, which the count of atoms includes"], "other_endings": [], "bonding": "shortest distance across 1.43 Å (C–O, the film's atom first); contacts within 1.17 times their covalent radii and 0.7 Å of both atoms' shortest: C–O 9.3 per nm² at 1.43–1.48 Å, C–Ti 12.4 per nm² at 2.05–2.74 Å", "structure": {"cell_A": [[-4.003, 4.013, 0.0], [-4.024, -4.013, 0.0], [0.0, 0.0, 48.0]], "symbols": "Ba O Ti O O Ba O Ti O O Ba O Ti O O Ba O Ti O O Ba O Ti O O Ba O Ti O O Ba O Ti O O Ba O Ti O O Ba O Ti O O Ba O Ti O O C C C C C C C C C C C C C C C C H H C C C C C C C C C C C C C C C C H H C C C C C C C C C C C C C C C C H H C C C C C C C C C C C C C C C C H H C C C C C C C C C C C C C C C C H H", "substrate_atoms": 50, "positions_from_the_learned_potential_A": [[-4.01, -0.0, 7.15], [-5.97, -1.95, 7.1], [-2.03, 1.97, 8.99], [-1.97, 0.07, 9.0], [-3.94, 2.05, 9.0], [-4.01, 0.0, 11.04], [-5.97, -1.95, 11.03], [-2.04, 1.97, 13.0], [-1.96, 0.08, 13.0], [-3.93, 2.06, 13.0], [-4.01, 0.01, 14.99], [-5.97, -1.95, 14.99], [-2.04, 1.97, 16.97], [-1.96, 0.08, 16.97], [-3.93, 2.06, 16.97], [-4.01, 0.01, 18.96], [-5.97, -1.95, 18.96], [-2.03, 1.96, 20.96], [-1.96, 0.08, 20.99], [-3.93, 2.06, 20.97], [-4.0, -0.01, 22.88], [-5.97, -1.87, 22.97], [-1.9, 1.72, 25.12], [-1.9, -0.01, 24.57], [-4.04, 1.91, 25.25], [-8.02, -0.0, 7.15], [-1.96, -1.95, 7.1], [-6.04, 1.97, 8.99], [-5.98, 0.07, 9.0], [-3.95, -1.97, 9.0], [-8.02, 0.0, 11.04], [-1.96, -1.95, 11.03], [-6.06, 1.97, 13.0], [-5.97, 0.08, 13.0], [-3.94, -1.96, 13.0], [-8.02, 0.01, 14.99], [-5.96, 2.06, 14.99], [-6.06, 1.97, 16.97], [-5.97, 0.08, 16.97], [-3.94, -1.96, 16.97], [-8.02, 0.01, 18.96], [-5.96, 2.06, 18.96], [-6.04, 1.96, 20.88], [-5.96, 0.09, 20.91], [-3.92, -1.97, 20.96], [-7.94, -0.0, 22.84], [-6.01, 1.95, 22.95], [-5.88, 2.07, 24.86], [-6.71, 0.39, 25.35], [-4.36, -1.05, 25.31], [-4.67, 2.14, 39.89], [-5.23, 0.98, 39.05], [-4.02, 0.58, 38.16], [-3.61, 1.78, 37.28], [-4.82, 2.19, 36.39], [-5.22, 0.98, 35.51], [-4.02, 0.58, 34.62], [-3.61, 1.78, 33.73], [-4.82, 2.19, 32.84], [-5.22, 0.98, 31.95], [-4.02, 0.58, 31.06], [-3.62, 1.78, 30.16], [-4.81, 2.17, 29.26], [-5.22, 0.97, 28.32], [-3.95, 0.58, 27.41], [-3.46, 1.77, 26.56], [-5.05, 2.27, 40.9], [-3.72, 1.82, 40.14], [-3.89, -3.48, 39.89], [-4.42, 3.39, 39.05], [-3.21, 2.99, 38.16], [-6.83, 0.18, 37.28], [-4.03, -3.43, 36.39], [-4.41, 3.39, 35.51], [-3.21, 2.99, 34.62], [-6.83, 0.18, 33.73], [-4.03, -3.43, 32.84], [-4.41, 3.39, 31.95], [-3.21, 2.99, 31.06], [-6.82, 0.17, 30.16], [-4.04, -3.45, 29.32], [-4.44, 3.34, 28.41], [-3.26, 3.02, 27.45], [-7.32, 0.38, 26.68], [-4.27, -3.35, 40.9], [-6.94, 0.21, 40.14], [-2.27, 1.34, 39.89], [-2.82, 0.18, 39.05], [-1.61, -0.22, 38.16], [-1.21, 0.98, 37.28], [-2.41, 1.38, 36.39], [-2.82, 0.18, 35.51], [-1.61, -0.22, 34.62], [-1.21, 0.98, 33.73], [-2.41, 1.38, 32.84], [-2.82, 0.18, 31.95], [-1.61, -0.22, 31.06], [-1.22, 0.98, 30.19], [-2.4, 1.41, 29.27], [-2.77, 0.25, 28.39], [-1.59, -0.22, 27.52], [-4.84, -3.14, 26.7], [-2.65, 1.47, 40.9], [-1.32, 1.01, 40.14], [-5.48, -0.27, 39.89], [-6.03, -1.42, 39.05], [-4.83, -1.83, 38.16], [-4.42, -0.62, 37.28], [-5.62, -0.22, 36.39], [-6.03, -1.43, 35.51], [-4.83, -1.83, 34.62], [-4.42, -0.62, 33.73], [-5.63, -0.22, 32.84], [-6.03, -1.43, 31.95], [-4.83, -1.83, 31.06], [-4.42, -0.62, 30.19], [-5.6, -0.22, 29.25], [-6.01, -1.4, 28.33], [-4.71, -1.87, 27.55], [-3.92, -0.83, 26.66], [-5.86, -0.14, 40.9], [-4.53, -0.59, 40.14], [-3.08, -1.07, 39.89], [-3.63, -2.23, 39.05], [-6.43, 1.38, 38.16], [-2.02, -1.43, 37.28], [-3.22, -1.02, 36.39], [-3.62, -2.23, 35.51], [-6.42, 1.38, 34.62], [-2.02, -1.43, 33.73], [-3.22, -1.02, 32.84], [-3.62, -2.23, 31.95], [-6.42, 1.38, 31.06], [-2.0, -1.41, 30.16], [-3.19, -1.01, 29.33], [-3.62, -2.25, 28.52], [-6.54, 1.41, 27.55], [-2.42, -1.29, 26.76], [-3.46, -0.94, 40.9], [-2.12, -1.4, 40.14]], "relaxed_positions_A": [[-4.01, -0.0, 7.15], [-5.97, -1.95, 7.1], [-2.03, 1.97, 8.99], [-1.97, 0.07, 9.0], [-3.94, 2.05, 9.0], [-4.01, 0.0, 11.04], [-5.97, -1.95, 11.03], [-2.04, 1.97, 13.0], [-1.96, 0.08, 13.0], [-3.93, 2.06, 13.0], [-4.01, 0.01, 14.99], [-5.97, -1.95, 14.99], [-2.04, 1.97, 16.97], [-1.96, 0.08, 16.97], [-3.93, 2.06, 16.97], [-4.01, 0.01, 18.96], [-5.97, -1.95, 18.96], [-2.02, 1.96, 21.0], [-1.95, 0.07, 21.0], [-3.94, 2.06, 20.98], [-3.99, 0.01, 22.9], [-5.95, -1.86, 22.91], [-1.94, 1.77, 25.15], [-1.92, 0.03, 24.54], [-4.03, 1.95, 25.23], [-8.02, -0.0, 7.15], [-1.96, -1.95, 7.1], [-6.04, 1.97, 8.99], [-5.98, 0.07, 9.0], [-3.95, -1.97, 9.0], [-8.02, 0.0, 11.04], [-1.96, -1.95, 11.03], [-6.06, 1.97, 13.0], [-5.97, 0.08, 13.0], [-3.94, -1.96, 13.0], [-8.02, 0.01, 14.99], [-5.96, 2.06, 14.99], [-6.06, 1.97, 16.97], [-5.97, 0.08, 16.97], [-3.94, -1.96, 16.97], [-8.02, 0.01, 18.96], [-5.96, 2.06, 18.96], [-6.04, 1.95, 20.91], [-5.96, 0.09, 20.9], [-3.93, -1.96, 20.94], [-7.94, 0.01, 22.89], [-6.04, 1.91, 22.97], [-5.87, 2.17, 24.9], [-6.77, 0.48, 25.39], [-4.45, -0.99, 25.33], [-4.73, 2.18, 39.92], [-5.28, 1.02, 39.08], [-4.07, 0.62, 38.18], [-3.66, 1.82, 37.3], [-4.87, 2.22, 36.42], [-5.27, 1.02, 35.53], [-4.07, 0.62, 34.65], [-3.66, 1.82, 33.76], [-4.87, 2.22, 32.87], [-5.27, 1.02, 31.98], [-4.07, 0.62, 31.09], [-3.67, 1.82, 30.19], [-4.87, 2.2, 29.29], [-5.29, 1.0, 28.34], [-4.01, 0.6, 27.42], [-3.49, 1.78, 26.6], [-5.11, 2.31, 40.93], [-3.77, 1.85, 40.17], [-3.94, -3.44, 39.92], [-4.47, 3.43, 39.08], [-3.26, 3.03, 38.18], [-6.88, 0.22, 37.3], [-4.08, -3.4, 36.42], [-4.46, 3.43, 35.53], [-3.26, 3.03, 34.65], [-6.88, 0.22, 33.76], [-4.08, -3.4, 32.87], [-4.46, 3.43, 31.98], [-3.26, 3.03, 31.09], [-6.88, 0.21, 30.2], [-4.09, -3.42, 29.35], [-4.49, 3.38, 28.43], [-3.31, 3.04, 27.45], [-7.35, 0.41, 26.69], [-4.32, -3.31, 40.93], [-6.99, 0.25, 40.17], [-2.32, 1.37, 39.92], [-2.87, 0.22, 39.08], [-1.66, -0.18, 38.18], [-1.26, 1.02, 37.3], [-2.46, 1.42, 36.42], [-2.87, 0.22, 35.53], [-1.66, -0.19, 34.65], [-1.26, 1.02, 33.76], [-2.46, 1.42, 32.87], [-2.87, 0.22, 31.98], [-1.66, -0.19, 31.09], [-1.27, 1.02, 30.21], [-2.46, 1.45, 29.3], [-2.85, 0.26, 28.44], [-1.66, -0.18, 27.55], [-4.92, -3.1, 26.76], [-2.7, 1.5, 40.93], [-1.37, 1.05, 40.17], [-5.53, -0.23, 39.92], [-6.09, -1.39, 39.08], [-4.88, -1.79, 38.18], [-4.47, -0.59, 37.3], [-5.68, -0.19, 36.42], [-6.08, -1.39, 35.53], [-4.88, -1.79, 34.65], [-4.47, -0.59, 33.76], [-5.68, -0.19, 32.87], [-6.08, -1.39, 31.98], [-4.88, -1.79, 31.09], [-4.47, -0.57, 30.2], [-5.67, -0.18, 29.27], [-6.06, -1.36, 28.37], [-4.79, -1.82, 27.59], [-4.0, -0.8, 26.69], [-5.91, -0.1, 40.93], [-4.58, -0.56, 40.17], [-3.13, -1.04, 39.92], [-3.68, -2.19, 39.08], [-6.48, 1.42, 38.18], [-2.07, -1.39, 37.3], [-3.27, -0.99, 36.42], [-3.67, -2.19, 35.53], [-6.47, 1.42, 34.65], [-2.07, -1.39, 33.76], [-3.27, -0.99, 32.87], [-3.67, -2.19, 31.98], [-6.47, 1.42, 31.09], [-2.06, -1.39, 30.21], [-3.26, -0.97, 29.35], [-3.68, -2.19, 28.55], [-6.58, 1.45, 27.58], [-2.48, -1.27, 26.77], [-3.51, -0.91, 40.93], [-2.18, -1.36, 40.17]], "largest_force_eV_per_A": 0.181}, "spins_of_the_dangling_bonds": ["from a start with 2 µB on any atom with only two neighbours, and in our DFT code's spheres, the 5 atoms with dangling bonds on C's joining face keep 0.15 to 0.65 µB, of both signs, when it's bare, and next to none in the joined cell, which started with parallel spins", "spin on the dangling bonds of its joining face lowers C's bare slab by 0.17 J/m², once it's relaxed again", "starting the dangling bonds with spin lowers the joined cell by next to nothing"], "notes_on_the_results": {"warnings": ["Alone, the slab of C has states deep in its gap, as a face that isn't fully reconstructed does. Its bare levels, the dipole and the work may therefore be far from a real surface's, and so may the line-up where the crystals hardly bond.", "The crystals have begun to react or mix, and the values include that. These atoms have lost at least half of their shortest bonds to their own crystal, and are bonded to the other: 2 O of BaTiO₃ (from Ti to C).", "The dangling bonds' spins were started only in the collinear ways that the method names, on structures that were found without them. r²SCAN often favours magnetism too much, and the real face may have none.", "The bare face of C has an atom with only two neighbours. Such an atom's two spins can lie parallel or paired at nearly the same energy, with quite different levels."], "why_null": "Values of work_of_separation_J_per_m2 that aren't known to be sound are left out."}, "run_times": ["structure search with the learned potential PET-MAD and D3 (140 atoms): 659 s on 16 vCPUs (AMD EPYC).", "r²SCAN+rVV10 potentials and edges of a bulk crystal in our DFT code, 2 runs (2 to 5 atoms): 7 to 17 s each on 16 vCPUs (AMD EPYC, Intel Xeon).", "HSE06 band edges of a bulk crystal in our DFT code, 2 runs (2 to 5 atoms): 4 to 19 s each on 16 vCPUs (AMD EPYC, Intel Xeon).", "r²SCAN+rVV10 relaxation of a slab in our DFT code, 4 runs (50 to 140 atoms): 48 to 681 s each on 16 vCPUs (AMD EPYC, Intel Xeon).", "r²SCAN+rVV10 single point of a slab in our DFT code, 3 runs (50 to 140 atoms): 16 to 226 s each on 16 vCPUs (AMD EPYC, Intel Xeon).", "r²SCAN+rVV10 single point of a slab, from further starts of its spins, in our DFT code, 6 runs (90 to 140 atoms): 44 to 408 s each on 16 vCPUs (AMD EPYC, Intel Xeon).", "r²SCAN+rVV10 relaxation of a slab, from further starts of its spins, in our DFT code, 5 runs (90 atoms): 576 to 1,095 s each on 16 vCPUs (AMD EPYC, Intel Xeon).", "HSE06 band edges of BaTiO₃, at listed points and over the zone, in our DFT code (5 atoms): 12 s on 16 vCPUs (Intel Xeon).", "HSE06 band edges of C, at listed points and over the zone, in our DFT code (2 atoms): 6 s on 16 vCPUs (AMD EPYC)."]}